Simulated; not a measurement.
{"formula": "LiGd3SiS7", "space_group": "P6_3", "property": "magnetic ground state among collinear orders", "method": {"name": "r²SCAN", "program": "dft", "known_error": "On compounds whose moments are Gd's in our tests, it told rightly whether a magnet has a net moment or is an antiferromagnet in 74 of 88, and gave a net moment to 14 of the 68 antiferromagnets. Its competing phases and elements may have used any of our builds. Put on one zero, their energies agreed within 0.13 meV per atom in nine of ten, but about one magnetic run in fifty ended in another state."}, "notes": ["The moments are spins alone, and a site's is that within a sphere whose radius is about 0.4 of its atom's shortest bond.", "The gap in r²SCAN is typically 20 to 30% too narrow, by our tests."], "caution": "Some of these results are doubtful; see the notes after them.", "values": {"magnetic_order": "ferrimagnetic", "kind_of_order_is_decided_in_this_method": false, "net_moment_μB_per_formula_unit": 7.0, "magnetisation_T": 0.33, "site_moments_μB": {"Gd": [6.97, -6.97]}, "list_of_orders": [{"order": "spins opposed in 1/3 of the Gd–Gd pairs at 4.23 Å, 2/3 at 5.41 Å, 1/3 at 5.47 Å and none at 5.71 Å", "energy_meV_per_magnetic_atom": -1.3}, {"order": "spins opposed in half of the Gd–Gd pairs at 4.23 Å, 2/3 at 5.41 Å, half at 5.47 Å and all at 5.71 Å", "energy_meV_per_magnetic_atom": -1.3}, {"order": "the ground state's order (spins opposed in 2/3 of the Gd–Gd pairs at 4.23 Å, 2/3 at 5.41 Å, none at 5.47 Å and none at 5.71 Å)", "energy_meV_per_magnetic_atom": -1.2}, {"order": "spins opposed in 2/3 of the Gd–Gd pairs at 4.23 Å, 2/3 at 5.41 Å, 1/3 at 5.47 Å and none at 5.71 Å", "energy_meV_per_magnetic_atom": -1.2}, {"order": "parallel spins", "energy_meV_per_magnetic_atom": 0}]}, "structure": {"cell": {"a": 9.949, "c": 5.706}, "sites": [["Li", "2a", 0, 0, 0], ["Gd", "6c", 0.1286, 0.358, 0.2695], ["Si", "2b", "1/3", "2/3", 0.8563], ["S", "2b", "1/3", "2/3", 0.4887], ["S", "6c", 0.0896, 0.2471, 0.7396], ["S", "6c", 0.1083, 0.5854, 1.0024]], "relaxed_in": "r²SCAN", "starting_structure": "a guess, made by putting other elements into another crystal's structure, and relaxing or resizing it with learned potentials"}, "ground_state": {"method": "r²SCAN", "program": "dft", "energy_above_hull_meV_per_atom": 0}, "notes_on_the_results": {"notes": ["By their coarse meshes of k-points, the list's energies can be several meV off.", "The magnetic order is undecided, since the lowest states are too close to rank with confidence. One of them has opposed spins and no net moment, and the values are for another. Spins are opposed in 2/3 of the Gd–Gd pairs at 4.23 Å and in 2/3 at 4.69 Å. The pairs that S bridges at over 140° are Gd–S–Gd at 5.41 Å (154°), 2/3 opposed; and Gd–S–Gd at 5.47 Å (140°) and 5.71 Å (142°), all parallel.", "No state is clearly lower than this one, of those found from 14 collinear starts. The list's distances and energies, per Gd, are from rougher runs with fewer k-points, on the structure relaxed from parallel spins. With the full k-points, and relaxed only where that promised a gain, this state lies 1.2 meV per Gd below parallel spins. Relaxing this order promised next to no gain, so its structure is the one to which the parallel start relaxed. In the rougher runs, an opposed order at −0.3 meV per Gd has a gap in r²SCAN that is 0.13 eV wider than parallel spins'. The list leaves out further states, from −1.1 up."]}}